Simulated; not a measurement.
{"formula": "Sr8NiMn2N8", "space_group": "C2/m", "property": "Bader charges", "method": {"name": "r²SCAN, with Bader's analysis of the density", "program": "our DFT code", "known_error": "In our tests on over 100 crystals, our DFT code's and VASP's mean charges of an element differed by 0.01 e in the median, and by about 0.3 e at most, in perchlorates, where our DFT code's match a calculation with all the electrons."}, "notes": ["Sites are numbered by element in the order of the structure's list, and are given only where an element's atoms differ by 0.05 e or more.", "A Bader charge is not an oxidation state: in a salt it's usually smaller, and in an alloy it also counts how the atoms share the space.", "Our own script averages the atoms' charges, and gives any maximum of the density on a bond between two like atoms of a non-metal or metalloid to those atoms.", "Electrons between the atoms, as in an electride, count as an atom's unless the density has a maximum there.", "The remaining notes are on the crystal's structure and ground state.", "r²SCAN can give a metal moments that are too large, or that the real one lacks, and can choose the wrong order."], "caution": "The crystal's structure or ground state is in some doubt; see the notes after the results.", "values": {"mean_charges_e": {"Sr": 1.44, "Ni": 0.05, "Mn": 0.83, "N": -1.65}, "charges_of_unlike_sites_e": {"N1": -1.63, "N2": -1.65, "N3": -1.61, "N4": -1.71}, "mean_basin_volumes_Å3": {"Sr": 19.0, "Ni": 26.4, "Mn": 15.0, "N": 18.5}}, "structure": {"cell": {"a": 18.569, "b": 5.319, "c": 7.49, "beta": 105.53}, "sites": [["Sr", "4i", 0.0988, 0, 0.4627], ["Sr", "4i", 0.1667, 0, 0.969], ["Sr", "4i", 0.2984, 0, 0.6932], ["Sr", "4i", 0.4731, 0, 0.2448], ["Ni", "2a", 0, 0, 0], ["Mn", "4i", 0.313, 0, 0.2939], ["N", "4i", 0.0229, 0, 0.7867], ["N", "4i", 0.2227, 0, 0.3267], ["N", "4i", 0.3245, 0, 0.0725], ["N", "4i", 0.3936, 0, 0.4885]], "relaxed_in": "r²SCAN", "starting_structure": "a guess, made by putting other elements into another crystal's structure, and relaxing or resizing it with learned potentials"}, "ground_state": {"method": "r²SCAN", "program": "our DFT code", "energy_above_hull_meV_per_atom": 0, "magnetic_order": "ferrimagnetic", "kind_of_order_is_decided_in_this_method": false}, "notes_on_the_results": {"notes": ["The remaining notes are on the crystal's structure and ground state.", "The magnetic order is undecided, since the lowest states are too close to rank with confidence.", "Without a U, r²SCAN may turn an insulating nitride with moments into a metal: in our tests HSE06 opened a gap of over 0.3 eV in 12 of 40 such metals."]}, "run_times": {"this_property": ["Our DFT code, r²SCAN single point with Bader charges (19 atoms, 288 k-points, spin-polarised): 74 s on 16 vCPUs (AMD EPYC)."]}}